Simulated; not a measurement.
{"formula": "Ba2Sr3Sb4", "space_group": "P2_1/c", "property": "orbital make-up of the electronic states", "method": {"name": "r²SCAN+rVV10, with Löwdin's projections of the states", "program": "our DFT code", "known_error": "In our tests on 61 crystals, our DFT code and VASP agreed within 0.05 eV on a centre and 1 point on a share nine times in ten, but another choice of orbitals often changes a share by 10 to 60% of itself, and typically moves a centre by 0.1 eV, or by 0.3 for an early metal's d and 0.7 for a metal's p."}, "notes": ["Our DFT code projects the states on free atoms' orbitals, made orthogonal by Löwdin's method, and our own script averages over energy, so counts and shares are approximate.", "A shell's centre is the mean energy of the middle 80% of its filled states, over all its element's atoms, and its marks are the means around their 10% and 90% points. Its count includes its share of the bonds, so a formally empty shell has one too.", "Energies are from the valence-band top, and states are counted down to −17 eV. A shell may have gaps between its marks, so its centre is a mean and needn't be a level. Weight in a distant band can pull a mark far out, and the centre too.", "The shares of the highest filled and the lowest empty state are means over any states that are degenerate with them. Those within 0.3 eV can differ, since a flatter band nearby can outweigh that state.", "The rest of the states lies in shells that aren't named, such as most elements' outer s, or in no orbital, as between the atoms. Most metals' empty p shells aren't projected on, so their neighbours' counts and shares take in part of that weight.", "The empty d shells of Ba and Sr are projected on for the shares, and not for the counts.", "The d shells of Ba and Sr are wide enough to take in part of the neighbours' states, so their weight in the filled states can be too high.", "These states are calculated without spin–orbit coupling, which would split Ba 5p and Sb 5p.", "The remaining notes are on the crystal's structure and ground state.", "Without spin–orbit coupling, a narrow gap in r²SCAN+rVV10 of a compound of Sb, Te, Hg or Tl can be too wide as well as too narrow."], "structure": {"cell": {"a": 9.361, "b": 8.828, "c": 8.778, "beta": 113.43}, "sites": [["Ba", "4e", 0.311, 0.182, 0.4521], ["Sr", "2a", 0, 0, 0], ["Sr", "4e", 0.2797, 0.6534, 0.2858], ["Sb", "4e", 0.0021, 0.1171, 0.6171], ["Sb", "4e", 0.3999, 0.5369, 0.6772]], "relaxed_in": "r²SCAN+rVV10", "starting_structure": "a guess, made by putting other elements into another crystal's structure, and relaxing or resizing it with learned potentials"}, "values": {"filled_shells": {"Ba 5p": {"electrons_per_atom": 6.0, "centre_eV": -13.53, "lower_mark_eV": -13.6, "upper_mark_eV": -13.4}, "Sb 5s": {"electrons_per_atom": 1.8, "centre_eV": -8.29, "lower_mark_eV": -9.9, "upper_mark_eV": -7.4}, "Sb 5p": {"electrons_per_atom": 4.7, "centre_eV": -1.45, "lower_mark_eV": -2.9, "upper_mark_eV": -0.4}}, "shares_within_0.3_eV_of_the_valence_band_top_percent": {"Sb 5p": 71, "Sr 4d": 13, "Ba 5d": 11, "Sb 5s": 1, "the rest": 4}, "shares_within_0.3_eV_of_the_conduction_band_bottom_percent": {"Sb 5p": 40, "Sr 4d": 30, "Ba 5d": 15, "Sb 5s": 6, "the rest": 8}, "shares_of_the_highest_filled_state_percent": {"Sb 5p": 76, "Sr 4d": 14, "Ba 5d": 6, "Sb 5s": 1, "the rest": 4}, "shares_of_the_lowest_empty_state_percent": {"Sb 5p": 38, "Sr 4d": 27, "Ba 5d": 15, "Sb 5s": 8, "the rest": 11}}, "ground_state": {"method": "r²SCAN+rVV10", "program": "our DFT code", "energy_above_hull_meV_per_atom": 0, "magnetic_order": "none"}, "notes_on_the_results": {"notes": ["The highest energy at which Ba 5p holds most of the states is −13.32 eV, and the next band begins 3.30 eV above that."]}, "run_times": {"this_property": ["Our DFT code, r²SCAN+rVV10 single point with density of states, 2 runs (18 atoms, 4×4×4 k-mesh, 7×7×7 k-mesh for the density of states): 90 to 93 s each on 16 vCPUs (AMD EPYC).", "Of these, the runs added for the analysis of the shells (methods run: r²SCAN+rVV10) used 25 vCPU-minutes.", "Of these, the runs added for the analysis of the band edges (methods run: r²SCAN+rVV10) used 24 vCPU-minutes.", "A calculation may also rest on runs that weren't added for it."]}}